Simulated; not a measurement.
{"formula": "Al2SnS4", "space_group": "Cccm", "property": "surface energy and band edges", "of": {"face": "(0 0 1)", "termination": "half a plane of Sn, with S at 0.88 Å beneath it as cut"}, "method": {"name": "r²SCAN on a slab", "program": "dft"}, "notes": ["The cut leaves half of one plane on each side, and a face that ends in a whole plane can have very different values.", "The cut breaks 13.0 Sn–S (3.06 to 3.11 Å) bonds per nm², for the two new faces together.", "The slab is bare and stoichiometric. A learned potential (PET-OMat) chose its cut and starting positions, from which r²SCAN relaxed it, with its middle held.", "The values leave out spin–orbit coupling.", "The remaining notes are on the crystal's structure and ground state.", "The gap in r²SCAN is typically 20 to 30% too narrow, by our tests."], "caution": "Some of these results are doubtful; see the notes after them.", "structure": {"cell": {"a": 5.939, "b": 10.338, "c": 10.358}, "sites": [["Al", "8l", 0.0013, 0.2622, 0], ["Sn", "4a", 0, 0, 0.25], ["S", "8k", 0.25, 0.25, 0.1651], ["S", "8l", 0.2312, 0.9141, 0]], "relaxed_in": "r²SCAN", "starting_structure": "a guess, made by putting other elements into another crystal's structure, and relaxing or resizing it with learned potentials", "slab": {"atoms": 84, "thickness_A": 31.1, "surface_cell": {"a": 5.94, "b": 10.34, "gamma": 90.0}}}, "values": {"surface_energy_J_per_m2": null, "ionisation_energy_eV": null, "electron_affinity_eV": null}, "ground_state": {"method": "r²SCAN", "program": "dft", "energy_above_hull_meV_per_atom": 38, "magnetic_order": "none"}, "notes_on_the_results": {"notes": ["More than 3.5 Å below the face, neighbouring atoms move 0.6 Å against each other as the slab relaxes, so it may no longer be a piece of this crystal. So its figures are unreliable, and none is given as a value."], "on_the_method": {"known_error": "None applies, since it gives no value."}}, "run_times": {"this_property": ["The learned potential PET-OMat, first guess at the structure, which DFT may not use (14 atoms): 7 s on 4 vCPUs (Intel Xeon).", "The learned potential PET-OMat, screening and relaxations of candidate slabs, 3 runs (at most 128 atoms): from 55 s (1 face) to 5.2 min (12 faces) on 16 vCPUs (AMD EPYC), summing to 7.1 min.", "r²SCAN relaxation in a fixed cell, 6 runs (cell with vacuum): from 26 s (56 atoms, 6 k-points, 5 steps) to 62 s (84 atoms, 6 k-points, 8 steps) on 16 vCPUs, summing to 4.1 min.", "r²SCAN single point, 7 runs (cell with vacuum): from 15 s (56 atoms, 4 k-points) to 36 s (84 atoms, 8 k-points) on 16 vCPUs (AMD EPYC), summing to 2.6 min.", "r²SCAN single point, 4 runs: from 14 s (14 atoms, 56 k-points) to 20 s (28 atoms, 24 k-points) on 4 vCPUs (AMD EPYC), summing to 69 s.", "r²SCAN single point with band energies, 3 runs (cell with vacuum): from 44 s (70 atoms, 8 k-points, bands at 18 k-points) to 72 s (84 atoms, 8 k-points, bands at 18 k-points) on 16 vCPUs (AMD EPYC), summing to 3.0 min.", "r²SCAN single point with band energies, 2 runs (14 atoms, bands at 1 k-point): 7 s (24 k-points) and 8 s (32 k-points) on 4 vCPUs (AMD EPYC).", "HSE06 single point with band energies (14 atoms, 32 k-points, bands at 2 k-points): 22 s on 16 vCPUs (AMD EPYC).", "HSE06 single point, 2 runs (cell with vacuum): 54 s (42 atoms, 3 k-points) and 1.8 min (56 atoms, 4 k-points) on 16 vCPUs (AMD EPYC).", "Together these used 5.4 vCPU-hours.", "These runs were for 3 cuts of its faces together."]}}